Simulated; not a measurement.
{"series": "Pairs of a vacancy of Ca with a defect between the sites in fluorite-type CaF2, at the charge 0", "what_changes": "the partner", "about": "These values are gathered from the members' own records, and the series may have further members that aren't given here. A pair of members is compared in the methods that have both. The methods disagree on it if two put it in opposite orders, each by more than any stated margin, and it's otherwise too close to tell if one is within that margin. Signs are counted likewise. A percentage is null where the mean size is within the margin. Agreement between methods doesn't show that they're right.", "quantities": [{"quantity": "the relaxation volume, in Å³", "methods_and_checks": ["Plane-wave PAW DFT, from supercells' stresses, with each method on its own lattice. Against measurements, and as a share of their mean size, HSE06 missed the volumes of 12 dopants in Si, Ge, GaAs and diamond by 20% on average, the pressure shifts of 16 levels in Si, Ge, GaAs and InP by 19%, and the traceless dipoles of 6 defects in Si and diamond by 26%, with every clear sign right. Most of those levels' shifts are largely the band's own. No other host was checked, and so no oxide or nitride."], "members": [{"member": "an interstitial F", "HSE06": 12.9, "DD-r²SCAN": 11.0, "r²SCAN": 10.2}, {"member": "an interstitial H", "HSE06": 5.8, "r²SCAN": 3.7, "HSEsol": 4.6}], "agreement": {"margin": 0.7, "all methods": {"on_each_member's_sign": {"agree": 2, "disagree": 0}, "on_each_pair's_order": {"agree": 1, "disagree": 0}}, "r²SCAN against HSE06": {"on_each_member's_sign": {"agree": 2, "disagree": 0}, "on_each_pair's_order": {"agree": 1, "disagree": 0}, "mean_difference": -2.4, "mean_absolute_difference_as_percent_of_the_mean_size": 25.7, "mean_absolute_difference_in_changes_between_members_as_percent_of_their_mean_size": 8.5}}}]}